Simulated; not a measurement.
{"material": "Cmcm Hf₃AlN(001) on R-3 CaSnO₃(10-14)", "family": "metals on semiconductors and insulators", "design": {"substrate": "CaSnO3 R-3", "film": "Hf3AlN", "fit": 1}, "method": "One abrupt interface between two stoichiometric slabs in vacuum, at 0 K, with the film strained to the substrate. Indices are on the axes of each space group's standard setting. Each crystal was relaxed beforehand in r²SCAN+rVV10 in VASP. The learned potential PET-MAD ranked its faces and endings, and with D3 chose the arrangement, and but for magnetic metals and some other magnets set the film's thinning and inner displacements and each slab's far face, which DFT holds as they are. r²SCAN+rVV10 in our DFT code (PAW, 480 eV, dipole correction) relaxed up to 6 Å on each side of the interface, and the same atoms of each slab alone, for up to three pairs of endings. The values are those of the pair with the highest work of separation less the cost of its two cuts, which is the potential's less what the bare slabs gain in DFT. Band edges are those of the unstrained bulk crystals in HSE06, plus any spin–orbit shift from r²SCAN in VASP, lined up by the atoms' potentials in each slab's middle, and followed to the interface along any field there.", "check_against_measurements": {"summary": "The barriers were compared with published measurements on 249 pairs, whatever face was measured and with a pair's two barriers related by its measured gap, and were 0.45 eV off for electrons and 0.53 for holes (root mean square), with the largest misses on wide gaps. Their differences between two substrates under one metal beat predicting none, though for electrons only narrowly without the gaps of over 5 eV, but those between two metals on one substrate didn't: they were 0.44 eV off against 0.38, though 70% of those measured at 0.2 eV or more had the right sign. The works were compared with those of 62 pairs, mostly from liquid drops on ceramics or glass and then raised by 28% (the median by which the solid metals' calculated surface energies exceed their liquids' measured surface tensions), and were 0.76 J/m² too high on average, most of all on nitrides, SiC and diamond, and their differences were worse than predicting none (1.04 against 0.54 J/m²). The dipole is unchecked. Where two metals' barriers were calculated to differ by 0.65 eV or more, the measured difference was typically a third of that, so a ranking of metals is the calculation's, and may not hold in real contacts. The 25 electron barriers that were calculated at 0.6 eV or less, with 1.5 eV or more for holes, were 0.5 eV too low on average. About a fifth of the library was added after this comparison: most of its magnets, ordered alloys and semimetals, every crystal of over 24 atoms, and those with Pr, Nd or a noble gas. Eleven electron barriers with those metals, seven of them Cr's, were then 0.77 eV off, or 0.43 without Cr on BN, which was 2.2 eV too low. Three more were stopped unfinished.", "properties": {"electron barrier": {"bar": "missed, with an error in a change of substrate of 0.63 eV, against a bar of 0.40 and 1.31 for predicting no change", "least_change_taken_as_resolved": "0.65 eV"}, "hole barrier": {"bar": "missed, with an error in a change of substrate of 0.80 eV, against a bar of 0.40 and 1.71 for predicting no change", "least_change_taken_as_resolved": "0.8 eV"}}, "failed": {"a barrier's change between two metals on one substrate": "an error of 0.44 eV, against a bar of 0.40 and 0.38 for predicting no change", "work of separation": "an error in a change of 1.04 J/m², against a bar of 0.45 and 0.54 for predicting no change"}}, "known_limit": "Against measurements of liquid metals on crystals with a gap, this method's works of separation did worse than predicting no change. They are those of ideal, clean faces, and can be many times the measured ones, above all on diamond, SiC and nitrides. Our DFT code often warns that a k-mesh, which is shifted off Γ, lacks the crystal's symmetry. For 107 bulk crystals with that warning, the HSE06 gaps were within 0.1 eV of VASP's. Its effect on the slabs is untested.", "warnings": ["Nothing tests how far the two crystals would react in time, or whether this interface could be grown. Other faces, endings or oxygen contents can give very different values."], "caution": "Some of these results are doubtful; see the notes after them.", "substrate": {"formula": "CaSnO3", "space_group": "R-3", "lattice_lengths_A": [5.504, 5.504, 15.254], "face": "(10-14)", "cells_in_the_ending": 1, "outer_planes_before_relaxing": "O, SnO₂ at 0.8 Å, Ca at 1.1 Å, CaSn at 1.5 Å", "on_the_relaxed_bare_face": "each element's outermost atom lies at a depth of 0.0 Å for O, 1.0 Å for Sn and 1.1 Å for Ca", "hse06_gap_eV": 4.8, "r2scan_rvv10_gap_without_spin_orbit_coupling_eV": 3.74, "spin_orbit_coupling_included": true, "bare_ionisation_energy_eV": 7.89, "bare_electron_affinity_eV": 3.09}, "film": {"formula": "Hf3AlN", "space_group": "Cmcm", "lattice_lengths_A": [3.295, 11.325, 8.834], "face": "(001)", "cells_in_the_ending": 1, "outer_planes_before_relaxing": "Hf, N at 0.4 Å, Hf at 0.7 Å, HfAl at 2.6 Å", "on_the_relaxed_bare_face": "each element's outermost atom lies at a depth of 0.0 Å for Hf, 0.2 Å for N and 2.5 Å for Al", "note": "The lattice lengths are the unstrained crystal's, and the bare levels the strained film's.", "bare_work_function_eV": 3.68}, "fit": "5 cells of Hf₃AlN(001) on 2 of CaSnO₃(10-14), with [510] along [3-2-1-1], in 89.6 Å² and 215 atoms; the film is strained by −1.2% and −2.8% in the plane and +1.8% along its normal", "values": {"electron_barrier_eV": 0.08, "hole_barrier_eV": 4.73, "work_of_separation_J_per_m2": 3.3, "shortest_distance_across_A": 2.04, "interface_dipole_eV": 0.52}, "standard_errors": {"electron_barrier_eV": 0.2, "hole_barrier_eV": 0.2, "interface_dipole_eV": 0.2}, "definitions": {"electron_barrier_eV": "The substrate's conduction edge less the Fermi level.", "hole_barrier_eV": "The Fermi level less the substrate's valence edge.", "work_of_separation_J_per_m2": "The energy to part the interface into two relaxed slabs, with the film still strained.", "shortest_distance_across_A": "The shortest distance between an atom of the substrate and one of the film.", "interface_dipole_eV": "How far joining raises the film's levels against the substrate's, from where a common vacuum level puts them.", "standard_errors": "Rough allowances for tied endings, a field in a slab, charge in r²SCAN's bands or a semimetal's gap on the k-mesh. They aren't statistical, and leave out the method's own error."}, "search": ["the learned potential PET-MAD, with D3's dispersion, relaxed 32 placings of 2 pairs of endings, and has a work of separation of 3.56 J/m² for this one", "CaSnO₃ ends, before relaxing and in one cell of its face, in O, SnO₂ at 0.8 Å, Ca at 1.1 Å, CaSn at 1.5 Å", "Hf₃AlN ends, before relaxing and in one cell of its face, in Hf, N at 0.4 Å, Hf at 0.7 Å, HfAl at 2.6 Å"], "other_endings": ["in the same DFT with Hf₃AlN ending in HfAl, Hf at 1.8 Å, N at 2.2 Å, Hf at 2.6 Å, which ranks 0.71 J/m² behind: electron barrier 0.07 eV, hole barrier 4.73 eV, dipole +0.86 eV and work of separation 2.59 J/m², with a bare work function of 4.02 eV for Hf₃AlN and Al–O nearest across (its joined cell's furthest atom, of O, moved 1.93 Å; less sure, for charge in r²SCAN's own bands, a rearranged joined cell and the start of a reaction or of mixing)"], "bonding": "shortest distance across 2.04 Å (Hf–O, the film's atom first); contacts within 1.17 times their covalent radii and 0.7 Å of both atoms' shortest: Hf–O 17.9 per nm² at 2.04–2.72 Å, Hf–Sn 1.1 per nm² at 3.09 Å", "structure": {"cell_A": [[5.504, 8.139, 0.0], [-5.504, 8.139, 0.0], [0.0, 0.0, 48.0]], "symbols": "O O O Sn Ca Ca Sn O O O O O O Sn Ca Ca Sn O O O O O O Sn Ca Ca Sn O O O O O O Sn Ca Ca Sn O O O O O O Sn Ca Ca Sn O O O O O O Sn Ca Ca Sn O O O O O O Sn Ca Ca Sn O O O O O O Sn Ca Ca Sn O O O O O O Sn Ca Ca Sn O O O O O O Sn Ca Ca Sn O O O O O O Sn Ca Ca Sn O O O O O O Sn Ca Ca Sn O O O O O O Sn Ca Ca Sn O O O O O O Sn Ca Ca Sn O O O Hf Al Hf N Hf Hf Al Hf N Hf Hf Al Hf N Hf Hf Al Hf N Hf Hf Al Hf N Hf Hf Al Hf N Hf Hf Al Hf N Hf Hf Al Hf N Hf Hf Al Hf N Hf Hf Al Hf N Hf Hf Al Hf N Hf Hf Al Hf N Hf Hf Al Hf N Hf Hf Al Hf N Hf Hf Al Hf N Hf", "substrate_atoms": 140, "positions_from_the_learned_potential_A": [[-1.67, 8.35, 7.22], [-0.44, 13.74, 7.84], [-4.59, 9.42, 7.93], [-0.08, 7.57, 8.19], [-0.02, 3.33, 8.3], [2.92, 5.33, 8.6], [-2.77, 9.04, 8.74], [1.75, 7.17, 9.07], [-2.14, 11.05, 8.94], [4.33, 8.09, 9.83], [1.13, 4.16, 10.07], [-3.41, 9.44, 10.74], [-1.8, 13.23, 10.79], [-2.76, 11.34, 11.01], [2.74, 7.13, 11.27], [0.01, 0.78, 11.54], [0.0, 12.83, 11.72], [-0.96, 10.96, 11.93], [0.66, 6.6, 12.03], [1.63, 3.71, 12.68], [3.88, 7.91, 13.06], [-0.67, 13.15, 13.72], [-4.54, 8.81, 13.78], [0.0, 6.93, 14.01], [0.0, 2.7, 14.21], [2.75, 4.5, 14.51], [-2.75, 8.41, 14.7], [1.79, 6.53, 14.93], [-2.09, 10.33, 15.0], [4.38, 7.43, 15.66], [1.12, 3.49, 16.04], [-3.42, 8.73, 16.7], [-1.79, 12.53, 16.76], [-2.75, 10.65, 16.99], [2.75, 6.43, 17.18], [0.0, 0.08, 17.49], [-0.0, 12.13, 17.68], [-0.96, 10.25, 17.91], [0.67, 5.91, 17.97], [1.63, 3.01, 18.63], [3.88, 7.21, 19.01], [-0.67, 12.45, 19.67], [0.96, 8.11, 19.74], [0.0, 6.23, 19.96], [0.0, 2.01, 20.16], [-2.75, 11.94, 20.46], [2.75, 7.71, 20.66], [1.79, 5.83, 20.89], [-2.09, 9.63, 20.95], [4.38, 6.73, 21.61], [1.12, 2.8, 21.99], [2.12, 8.03, 22.68], [-1.8, 11.88, 22.62], [-2.72, 9.96, 22.92], [2.76, 5.74, 23.21], [0.05, 7.6, 23.35], [-0.03, 11.52, 23.55], [-0.89, 9.6, 23.8], [0.68, 5.18, 24.05], [-3.81, 10.34, 24.59], [3.97, 6.72, 25.16], [-1.15, 11.87, 25.37], [0.74, 7.57, 25.51], [-0.1, 5.62, 25.98], [-0.09, 0.97, 25.98], [-3.11, 11.58, 26.41], [2.51, 7.51, 26.58], [2.2, 5.58, 27.36], [-0.91, 10.32, 28.19], [-0.79, 13.61, 28.07], [3.83, 8.35, 7.22], [-0.44, 5.6, 7.84], [0.91, 9.42, 7.93], [-0.08, 15.7, 8.19], [-0.02, 11.47, 8.3], [-2.59, 5.33, 8.6], [2.73, 9.04, 8.74], [-3.75, 7.17, 9.07], [3.36, 11.05, 8.94], [-1.17, 8.09, 9.83], [1.13, 12.3, 10.07], [2.09, 9.44, 10.74], [-1.8, 5.09, 10.79], [2.74, 11.34, 11.01], [-2.77, 7.13, 11.27], [0.01, 8.92, 11.54], [0.0, 4.69, 11.72], [-0.96, 2.82, 11.93], [0.66, 14.74, 12.03], [1.63, 11.85, 12.68], [-1.63, 7.91, 13.06], [-0.67, 5.01, 13.72], [0.96, 8.81, 13.78], [0.0, 15.07, 14.01], [-0.0, 10.84, 14.21], [-2.75, 4.5, 14.51], [2.75, 8.41, 14.7], [-3.71, 6.53, 14.93], [3.42, 10.33, 15.0], [-1.12, 7.43, 15.66], [1.12, 11.63, 16.04], [2.09, 8.73, 16.7], [-1.79, 4.39, 16.76], [2.75, 10.65, 16.99], [-2.75, 6.43, 17.18], [-0.0, 8.22, 17.49], [-0.0, 3.99, 17.68], [-0.96, 2.11, 17.91], [0.67, 14.05, 17.97], [1.63, 11.15, 18.63], [-1.63, 7.21, 19.01], [-0.67, 4.31, 19.67], [-4.54, 8.11, 19.74], [0.0, 14.37, 19.96], [-0.0, 10.15, 20.16], [2.75, 11.94, 20.46], [-2.75, 7.71, 20.66], [-3.71, 5.83, 20.89], [3.42, 9.63, 20.95], [-1.12, 6.73, 21.61], [1.12, 10.94, 21.99], [-3.38, 8.01, 22.7], [-1.78, 3.69, 22.87], [2.76, 9.96, 22.94], [-2.7, 5.75, 23.14], [0.01, 15.6, 23.29], [0.06, 3.21, 23.69], [4.56, 9.44, 23.81], [0.7, 13.4, 24.07], [1.64, 10.58, 24.59], [-2.02, 5.99, 25.31], [-0.41, 3.27, 25.69], [-4.64, 7.07, 26.74], [-0.14, 13.54, 26.01], [-0.04, 9.83, 26.02], [2.93, 11.91, 25.99], [-2.38, 7.63, 26.92], [1.01, 12.1, 26.97], [4.71, 8.87, 28.21], [-1.01, 3.72, 28.35], [1.27, 10.35, 40.5], [-1.09, 11.98, 40.78], [-2.31, 10.35, 38.74], [-3.76, 8.72, 38.34], [0.31, 11.98, 38.03], [2.19, 3.84, 36.14], [-1.01, 10.35, 36.13], [0.32, 11.98, 34.24], [-3.74, 8.72, 33.9], [-2.3, 10.36, 33.53], [1.28, 10.36, 31.7], [-1.06, 12.07, 31.53], [-2.32, 10.32, 29.77], [-3.75, 8.73, 29.46], [0.37, 11.97, 28.93], [1.27, 13.6, 40.5], [4.42, 7.09, 40.78], [3.19, 5.47, 38.74], [1.75, 3.84, 38.34], [0.31, 15.23, 38.03], [2.19, 7.1, 36.14], [-1.01, 13.61, 36.13], [0.32, 15.23, 34.24], [1.76, 3.84, 33.9], [3.2, 5.47, 33.57], [1.28, 13.61, 31.71], [4.45, 7.04, 31.51], [3.1, 5.51, 29.4], [1.73, 3.8, 29.33], [0.41, 15.26, 28.9], [-4.24, 8.72, 40.5], [-1.09, 2.21, 40.78], [3.19, 8.72, 38.74], [1.75, 7.1, 38.34], [0.31, 2.21, 38.03], [2.19, 10.35, 36.14], [4.49, 8.72, 36.13], [0.32, 2.21, 34.24], [1.76, 7.09, 33.9], [3.2, 8.71, 33.53], [-4.23, 8.71, 31.71], [-1.02, 2.19, 31.64], [3.15, 8.72, 29.66], [1.65, 7.13, 29.46], [0.28, 2.24, 29.19], [1.27, 3.84, 40.5], [-1.09, 5.46, 40.78], [-2.31, 3.84, 38.74], [1.75, 10.35, 38.34], [0.31, 5.47, 38.03], [-3.32, 5.47, 36.14], [-1.01, 3.84, 36.13], [0.32, 5.47, 34.24], [1.76, 10.35, 33.9], [-2.31, 3.83, 33.54], [1.34, 3.85, 31.66], [-0.95, 5.44, 31.65], [-2.36, 3.86, 29.85], [1.74, 10.35, 29.42], [0.26, 5.46, 28.89], [1.27, 7.09, 40.5], [-1.09, 8.72, 40.78], [-2.31, 7.09, 38.74], [1.75, 13.61, 38.34], [0.31, 8.72, 38.03], [-3.32, 8.72, 36.14], [-1.01, 7.1, 36.13], [0.32, 8.72, 34.24], [1.76, 13.6, 33.9], [-2.3, 7.09, 33.54], [1.32, 7.07, 31.67], [-0.99, 8.73, 31.67], [-2.33, 7.07, 29.89], [1.72, 13.6, 29.5], [0.24, 8.74, 29.21]], "relaxed_positions_A": [[-1.67, 8.35, 7.22], [-0.44, 13.74, 7.84], [-4.59, 9.42, 7.93], [-0.08, 7.57, 8.19], [-0.02, 3.33, 8.3], [2.92, 5.33, 8.6], [-2.77, 9.04, 8.74], [1.75, 7.17, 9.07], [-2.14, 11.05, 8.94], [4.33, 8.09, 9.83], [1.13, 4.16, 10.07], [-3.41, 9.44, 10.74], [-1.8, 13.23, 10.79], [-2.76, 11.34, 11.01], [2.74, 7.13, 11.27], [0.01, 0.78, 11.54], [0.0, 12.83, 11.72], [-0.96, 10.96, 11.93], [0.66, 6.6, 12.03], [1.63, 3.71, 12.68], [3.88, 7.91, 13.06], [-0.67, 13.15, 13.72], [-4.54, 8.81, 13.78], [0.0, 6.93, 14.01], [0.0, 2.7, 14.21], [2.75, 4.5, 14.51], [-2.75, 8.41, 14.7], [1.79, 6.53, 14.93], [-2.09, 10.33, 15.0], [4.38, 7.43, 15.66], [1.12, 3.49, 16.04], [-3.42, 8.73, 16.7], [-1.79, 12.53, 16.76], [-2.75, 10.65, 16.99], [2.75, 6.43, 17.18], [0.0, 0.08, 17.49], [0.0, 12.13, 17.68], [-0.96, 10.25, 17.91], [0.67, 5.91, 17.97], [1.63, 3.01, 18.63], [3.88, 7.21, 19.01], [-0.67, 12.45, 19.67], [0.96, 8.11, 19.74], [0.0, 6.23, 19.96], [0.0, 2.01, 20.16], [-2.75, 11.94, 20.46], [2.75, 7.71, 20.66], [1.79, 5.83, 20.89], [-2.09, 9.63, 20.95], [4.38, 6.73, 21.61], [1.12, 2.8, 21.99], [2.1, 8.04, 22.66], [-1.78, 11.89, 22.58], [-2.71, 9.97, 22.93], [2.77, 5.73, 23.24], [0.03, 7.59, 23.38], [-0.02, 11.53, 23.54], [-0.88, 9.62, 23.78], [0.66, 5.22, 24.05], [-3.81, 10.38, 24.56], [3.99, 6.75, 25.1], [-1.19, 11.9, 25.3], [0.68, 7.61, 25.55], [-0.1, 5.67, 26.02], [-0.21, 0.99, 25.99], [-3.11, 11.54, 26.43], [2.51, 7.51, 26.55], [2.28, 5.56, 27.19], [-0.93, 10.31, 28.15], [-0.78, 13.64, 28.04], [3.83, 8.35, 7.22], [-0.44, 5.6, 7.84], [0.91, 9.42, 7.93], [-0.08, 15.7, 8.19], [-0.02, 11.47, 8.3], [-2.59, 5.33, 8.6], [2.73, 9.04, 8.74], [-3.75, 7.17, 9.07], [3.36, 11.05, 8.94], [-1.17, 8.09, 9.83], [1.13, 12.3, 10.07], [2.09, 9.44, 10.74], [-1.8, 5.09, 10.79], [2.74, 11.34, 11.01], [-2.77, 7.13, 11.27], [0.01, 8.92, 11.54], [0.0, 4.69, 11.72], [-0.96, 2.82, 11.93], [0.66, 14.74, 12.03], [1.63, 11.85, 12.68], [-1.63, 7.91, 13.06], [-0.67, 5.01, 13.72], [0.96, 8.81, 13.78], [0.0, 15.07, 14.01], [0.0, 10.84, 14.21], [-2.75, 4.5, 14.51], [2.75, 8.41, 14.7], [-3.71, 6.53, 14.93], [3.42, 10.33, 15.0], [-1.12, 7.43, 15.66], [1.12, 11.63, 16.04], [2.09, 8.73, 16.7], [-1.79, 4.39, 16.76], [2.75, 10.65, 16.99], [-2.75, 6.43, 17.18], [0.0, 8.22, 17.49], [0.0, 3.99, 17.68], [-0.96, 2.11, 17.91], [0.67, 14.05, 17.97], [1.63, 11.15, 18.63], [-1.63, 7.21, 19.01], [-0.67, 4.31, 19.67], [-4.54, 8.11, 19.74], [0.0, 14.37, 19.96], [0.0, 10.15, 20.16], [2.75, 11.94, 20.46], [-2.75, 7.71, 20.66], [-3.71, 5.83, 20.89], [3.42, 9.63, 20.95], [-1.12, 6.73, 21.61], [1.12, 10.94, 21.99], [-3.36, 8.02, 22.68], [-1.75, 3.69, 22.76], [2.76, 9.97, 22.96], [-2.71, 5.72, 23.19], [0.03, 15.62, 23.31], [0.04, 3.24, 23.68], [4.56, 9.46, 23.77], [0.67, 13.43, 24.03], [1.68, 10.64, 24.59], [-2.03, 6.06, 25.32], [-0.45, 3.27, 25.65], [-4.66, 7.1, 26.66], [-0.18, 13.55, 26.0], [-0.01, 9.9, 26.03], [3.0, 11.95, 26.31], [-2.55, 7.69, 26.85], [0.92, 12.06, 26.9], [4.66, 8.82, 28.21], [-1.05, 3.68, 28.3], [1.26, 10.34, 40.46], [-1.1, 11.97, 40.74], [-2.32, 10.34, 38.7], [-3.77, 8.71, 38.3], [0.3, 11.97, 37.99], [2.18, 3.83, 36.1], [-1.02, 10.34, 36.09], [0.32, 11.97, 34.2], [-3.75, 8.71, 33.86], [-2.31, 10.35, 33.46], [1.23, 10.34, 31.66], [-1.06, 12.05, 31.52], [-2.32, 10.31, 29.74], [-3.77, 8.77, 29.38], [0.34, 11.97, 28.93], [1.26, 13.6, 40.46], [4.41, 7.08, 40.74], [3.18, 5.46, 38.7], [1.74, 3.83, 38.3], [0.3, 15.23, 37.99], [2.18, 7.09, 36.1], [-1.02, 13.6, 36.09], [0.32, 15.22, 34.2], [1.75, 3.83, 33.86], [3.19, 5.46, 33.52], [1.25, 13.62, 31.66], [4.44, 7.03, 31.51], [3.11, 5.49, 29.34], [1.71, 3.81, 29.3], [0.4, 15.25, 28.9], [-4.24, 8.71, 40.46], [-1.1, 2.2, 40.74], [3.18, 8.71, 38.7], [1.74, 7.09, 38.3], [0.3, 2.2, 37.99], [2.18, 10.34, 36.1], [4.48, 8.71, 36.09], [0.32, 2.2, 34.2], [1.75, 7.08, 33.86], [3.19, 8.7, 33.47], [-4.25, 8.67, 31.66], [-1.0, 2.19, 31.62], [3.15, 8.71, 29.68], [1.64, 7.12, 29.35], [0.26, 2.22, 29.15], [1.26, 3.83, 40.46], [-1.1, 5.46, 40.74], [-2.32, 3.83, 38.7], [1.74, 10.34, 38.3], [0.3, 5.46, 37.99], [-3.32, 5.46, 36.1], [-1.02, 3.83, 36.09], [0.32, 5.46, 34.2], [1.75, 10.34, 33.86], [-2.31, 3.83, 33.48], [1.31, 3.86, 31.63], [-0.95, 5.45, 31.62], [-2.36, 3.85, 29.86], [1.72, 10.31, 29.38], [0.22, 5.4, 28.96], [1.26, 7.08, 40.46], [-1.1, 8.71, 40.74], [-2.32, 7.09, 38.7], [1.74, 13.6, 38.3], [0.3, 8.71, 37.99], [-3.32, 8.71, 36.1], [-1.02, 7.09, 36.09], [0.32, 8.71, 34.2], [1.75, 13.59, 33.86], [-2.31, 7.08, 33.48], [1.3, 7.07, 31.62], [-0.99, 8.7, 31.63], [-2.36, 7.06, 29.87], [1.72, 13.56, 29.43], [0.23, 8.74, 29.13]], "largest_force_eV_per_A": 0.011}, "notes_on_the_results": {"warnings": ["The Fermi level has reached r²SCAN's own conduction band, whose carriers hold it back, so the barriers are less sure. The edges are read just behind the relaxed atoms.", "The joined cell has rearranged, moving an atom of O in CaSnO₃ by 2.5 Å, and another search could end elsewhere.", "The crystals have begun to react or mix, and the values include that. These atoms have lost at least half of their shortest bonds to their own crystal, and are bonded to the other: 4 O of CaSnO₃ (from Sn to Hf) and 1 Sn of CaSnO₃ (from O to Hf)."]}, "run_times": ["structure search with the learned potential PET-MAD and D3 (215 atoms): 652 s on 16 vCPUs (AMD EPYC).", "r²SCAN+rVV10 potentials and edges of a bulk crystal in our DFT code (10 atoms): 6 s on 16 vCPUs (AMD EPYC).", "HSE06 band edges of a bulk crystal in our DFT code (10 atoms): 25 s on 16 vCPUs (Intel Xeon).", "r²SCAN+rVV10 relaxation of a slab in our DFT code, 5 runs (75 to 215 atoms): 85 to 1,631 s each on 16 vCPUs (AMD EPYC).", "r²SCAN+rVV10 single point of a slab in our DFT code, 2 runs (215 atoms): 586 to 685 s each on 60 vCPUs (Intel Xeon).", "r²SCAN+rVV10 single point of a slab in our DFT code, 3 runs (75 to 140 atoms): 89 to 182 s each on 16 vCPUs (AMD EPYC)."]}